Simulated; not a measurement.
{"series": "Slip in MnP-type PtGe", "what_changes": "the fault or slip", "about": "These values are gathered from the members' own records, and the series may have further members that aren't given here. A pair of members is compared in the methods that have both. The methods disagree on it if two put it in opposite orders, each by more than any stated margin, and it's otherwise too close to tell if one is within that margin. Signs are counted likewise. A percentage is null where the mean size is within the margin. Agreement between methods doesn't show that they're right.", "quantities": [{"quantity": "the highest energy on the straight path, in mJ/m²", "methods_and_checks": ["r²SCAN relaxed a member in the DFT code, with plane waves and PAW, and any other functional is a single point on that structure, scaled to its own volume but for HSE06 and TASK. The energy of slip hasn't been checked against measurements."], "members": [{"member": "slip by [0 0 1] on (0 1 0)", "r2SCAN": 1440.0, "PBEsol": 1457.0, "RPBE": 1203.0, "LDA": 1512.0}, {"member": "slip by [0 1 0] on (0 0 1)", "r2SCAN": 1362.0, "PBEsol": 1369.0, "RPBE": 1144.0, "LDA": 1420.0}, {"member": "slip by [0 1 0] on (1 0 1)", "r2SCAN": 657.0, "PBEsol": 781.0, "RPBE": 551.0, "LDA": 797.0}, {"member": "slip by [1 0 0] on (0 1 0)", "r2SCAN": 1651.0, "PBEsol": 1639.0, "RPBE": 1361.0, "LDA": 1720.0}], "agreement": {"margin": 5.0, "all methods": {"on_each_member's_sign": {"agree": 4, "disagree": 0}, "on_each_pair's_order": {"agree": 6, "disagree": 0}}, "PBEsol against r2SCAN": {"on_each_member's_sign": {"agree": 4, "disagree": 0}, "on_each_pair's_order": {"agree": 6, "disagree": 0}, "mean_difference": 34.0, "mean_absolute_difference_as_percent_of_the_mean_size": 3.1, "mean_absolute_difference_in_changes_between_members_as_percent_of_their_mean_size": 13.7}, "RPBE against r2SCAN": {"on_each_member's_sign": {"agree": 4, "disagree": 0}, "on_each_pair's_order": {"agree": 6, "disagree": 0}, "mean_difference": -213.0, "mean_absolute_difference_as_percent_of_the_mean_size": 16.7, "mean_absolute_difference_in_changes_between_members_as_percent_of_their_mean_size": 18.7}, "LDA against r2SCAN": {"on_each_member's_sign": {"agree": 4, "disagree": 0}, "on_each_pair's_order": {"agree": 6, "disagree": 0}, "mean_difference": 84.8, "mean_absolute_difference_as_percent_of_the_mean_size": 6.6, "mean_absolute_difference_in_changes_between_members_as_percent_of_their_mean_size": 8.1}}}]}